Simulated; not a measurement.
{"formula": "Ba20Al5Ru7O44", "space_group": "Pm", "property": "orbital make-up of the electronic states", "method": {"name": "r²SCAN, with Löwdin's projections of the states", "program": "our DFT code", "known_error": "In our tests on 61 crystals, our DFT code and VASP agreed within 0.05 eV on a centre and 1 point on a share nine times in ten, but another choice of orbitals often changes a share by 10 to 60% of itself, and typically moves a centre by 0.1 eV, or by 0.3 for an early metal's d and 0.7 for a metal's p."}, "notes": ["Our DFT code projects the states on free atoms' orbitals, made orthogonal by Löwdin's method, and our own script averages over energy, so counts and shares are approximate.", "A shell's centre is the mean energy of the middle 80% of its filled states, over all its element's atoms, and its marks are the means around their 10% and 90% points. Its count includes its share of the bonds, so a formally empty shell has one too.", "What a shell has below the lowest energy that is counted, as in the 2s bands of N, O and F, is left out, so its count can be short.", "Energies are from the Fermi level, and states are counted down to −12 eV, or −17 for Ba 5p. A shell may have gaps between its marks, so its centre is a mean and needn't be a level. Weight in a distant band can pull a mark far out, and the centre too.", "Densities of states are of both spins, and are converged to about 5%, except beside narrow peaks and in dips. Those at the Fermi level are averaged over about 0.1 eV, so beside a steep edge they take in its tail.", "The rest of the states lies in shells that aren't named, such as most elements' outer s, or in no orbital, as between the atoms. Most metals' empty p shells aren't projected on, so their neighbours' counts and shares take in part of that weight.", "The empty d shell of Ba is projected on for the shares, and not for the counts.", "The d shell of Ba is wide enough to take in part of the neighbours' states, so its weight at the Fermi level can be too high.", "These states are calculated without spin–orbit coupling, which would split Ba 5p.", "The remaining notes are on the crystal's structure and ground state.", "Without a U, r²SCAN can turn an insulating oxide or halide with moments into a metal.", "r²SCAN can give a metal moments that are too large, or that the real one lacks, and can choose the wrong order."], "caution": "The crystal's structure or ground state is in some doubt; see the notes after the results.", "values": {"filled_shells": {"Ba 5p": {"electrons_per_atom": 5.9, "centre_eV": -12.24, "lower_mark_eV": -12.7, "upper_mark_eV": -11.1}, "Al 3p": {"electrons_per_atom": 0.7, "centre_eV": -4.11, "lower_mark_eV": -6.2, "upper_mark_eV": -2.6}, "Ru 4d": {"electrons_per_atom": 5.7, "centre_eV": -4.7, "lower_mark_eV": -6.7, "upper_mark_eV": -1.0}, "O 2p": {"electrons_per_atom": 5.1, "centre_eV": -3.43, "lower_mark_eV": -6.0, "upper_mark_eV": -1.8}}, "states_at_the_fermi_level_per_eV_per_atom": 0.088, "mean_states_per_eV_per_atom_in_ranges_from_the_fermi_level": {"−1.5 to 0 eV": 0.23, "−0.3 to 0 eV": 0.081, "0 to 0.3 eV": 0.041, "0 to 1.5 eV": 0.17}, "shares_at_the_fermi_level_percent": {"Ru 4d": 63, "O 2p": 32, "Ba 5d": 3, "Al 3p": 1, "the rest": 2}, "states_at_the_fermi_level_per_eV_per_atom_of_its_element": {"Ba 5d": 0.01, "Al 3p": 0.007, "Ru 4d": 0.6, "O 2p": 0.048}}, "structure": {"cell": {"a": 11.095, "b": 5.768, "c": 18.744, "beta": 90}, "sites": [["Ba", "1a", 0, 0, 0], ["Ba", "1a", 0.0681, 0, 0.7347], ["Ba", "1a", 0.1563, 0, 0.2023], ["Ba", "1a", 0.2321, 0, 0.5384], ["Ba", "1a", 0.3593, 0, 0.0354], ["Ba", "1a", 0.4504, 0, 0.7014], ["Ba", "1a", 0.5214, 0, 0.244], ["Ba", "1a", 0.5998, 0, 0.5031], ["Ba", "1a", 0.6779, 0, 0.9188], ["Ba", "1a", 0.9248, 0, 0.432], ["Ba", "1b", 0.0125, 0.5, 0.6055], ["Ba", "1b", 0.0978, 0.5, 0.3504], ["Ba", "1b", 0.1752, 0.5, 0.9242], ["Ba", "1b", 0.4239, 0.5, 0.4267], ["Ba", "1b", 0.5032, 0.5, 0.847], ["Ba", "1b", 0.5796, 0.5, 0.1067], ["Ba", "1b", 0.6614, 0.5, 0.6485], ["Ba", "1b", 0.7429, 0.5, 0.3158], ["Ba", "1b", 0.8564, 0.5, 0.81], ["Ba", "1b", 0.9427, 0.5, 0.1477], ["Al", "1a", 0.2894, 0, 0.3642], ["Al", "1a", 0.3095, 0, 0.8626], ["Al", "1a", 0.8466, 0, 0.6048], ["Al", "1b", 0.7882, 0.5, 0.4894], ["Al", "1b", 0.8104, 0.5, 0.9855], ["Ru", "1a", 0.7524, 0, 0.1097], ["Ru", "1a", 0.7565, 0, 0.739], ["Ru", "1a", 0.8438, 0, 0.2436], ["Ru", "1b", 0.2523, 0.5, 0.7404], ["Ru", "1b", 0.2567, 0.5, 0.1067], ["Ru", "1b", 0.3432, 0.5, 0.606], ["Ru", "1b", 0.347, 0.5, 0.2403], ["O", "1a", 0.0071, 0, 0.5817], ["O", "1a", 0.1472, 0, 0.4035], ["O", "1a", 0.194, 0, 0.925], ["O", "1a", 0.4092, 0, 0.4233], ["O", "1a", 0.4519, 0, 0.9023], ["O", "1a", 0.5901, 0, 0.0828], ["O", "1a", 0.6755, 0, 0.6436], ["O", "1a", 0.7415, 0, 0.3254], ["O", "1a", 0.8603, 0, 0.8228], ["O", "1a", 0.9259, 0, 0.145], ["O", "1b", 0.0908, 0.5, 0.7685], ["O", "1b", 0.1739, 0.5, 0.2044], ["O", "1b", 0.2387, 0.5, 0.5249], ["O", "1b", 0.3597, 0.5, 0.0248], ["O", "1b", 0.425, 0.5, 0.7039], ["O", "1b", 0.5091, 0.5, 0.2684], ["O", "1b", 0.6473, 0.5, 0.447], ["O", "1b", 0.6923, 0.5, 0.9251], ["O", "1b", 0.9063, 0.5, 0.4275], ["O", "1b", 0.9531, 0.5, 0.9465], ["O", "2c", 0.1546, 0.263, 0.0743], ["O", "2c", 0.2314, 0.2735, 0.6617], ["O", "2c", 0.2969, 0.2521, 0.8101], ["O", "2c", 0.3015, 0.25, 0.3106], ["O", "2c", 0.3693, 0.27, 0.1603], ["O", "2c", 0.4433, 0.263, 0.5733], ["O", "2c", 0.6521, 0.2361, 0.7748], ["O", "2c", 0.7309, 0.2298, 0.1899], ["O", "2c", 0.7971, 0.25, 0.0389], ["O", "2c", 0.8022, 0.247, 0.542], ["O", "2c", 0.8647, 0.2248, 0.6869], ["O", "2c", 0.9462, 0.238, 0.2748]], "relaxed_in": "r²SCAN", "starting_structure": "a guess, made by putting other elements into another crystal's structure, and relaxing or resizing it with learned potentials"}, "ground_state": {"method": "r²SCAN", "program": "our DFT code", "energy_above_hull_meV_per_atom": 0, "magnetic_order": "ferrimagnetic", "kind_of_order_is_decided_in_this_method": false}, "notes_on_the_results": {"notes": ["Within 1.5 eV of the Fermi level the density of states, per eV and atom and averaged over about 0.1 eV, is highest (0.73) at −1.20 eV. It stays above half of that from −1.38 to −1.02 eV. Within 1.5 eV of the Fermi level it is lowest (0.000) at the upper end of that range.", "The remaining notes are on the crystal's structure and ground state.", "The magnetic order is undecided, since the lowest states are too close to rank with confidence.", "The ground state's Fermi level lies about 0.3 eV above a gap of about 0.4 eV, with 2 electrons between them for every 76 atoms.", "The ground state leaves out spin–orbit coupling, which is strong on Ru, and can change or remove the moments, and with them the order and any gap."]}, "run_times": {"this_property": ["Our DFT code, r²SCAN single point with density of states, 2 runs (76 atoms, 72 k-points, 288-point k-mesh for the density of states, spin-polarised): 63 min to 2.2 h each on 16 vCPUs.", "Of these, the runs added for the analysis of the shells (methods run: r²SCAN) used 35 vCPU-hours.", "Of these, the runs added for the analysis of the Fermi level (methods run: r²SCAN) used 17 vCPU-hours.", "A calculation may also rest on runs that weren't added for it."]}}